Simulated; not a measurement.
{"formula": "Ti3NbIn2", "space_group": "P-3m1", "property": "Bader charges", "method": {"name": "r²SCAN, with Bader's analysis of the density", "program": "our DFT code", "known_error": "In our tests on over 100 crystals, our DFT code's and VASP's mean charges of an element differed by 0.01 e in the median, and by about 0.3 e at most, in perchlorates, where our DFT code's match a calculation with all the electrons."}, "notes": ["A Bader charge is not an oxidation state: in a salt it's usually smaller, and in an alloy it also counts how the atoms share the space.", "Our own script averages the atoms' charges, and gives any maximum of the density on a bond between two like atoms of a non-metal or metalloid to those atoms.", "Electrons between the atoms, as in an electride, count as an atom's unless the density has a maximum there."], "caution": "The crystal's structure or ground state is in some doubt; see the notes after the results.", "structure": {"cell": {"a": 4.682, "c": 5.794}, "sites": [["Ti", "1a", 0, 0, 0], ["Ti", "2d", "1/3", "2/3", 0.3267], ["Nb", "1b", 0, 0, 0.5], ["In", "2d", "1/3", "2/3", 0.8075]], "relaxed_in": "r²SCAN", "starting_structure": "a guess, made by putting other elements into another crystal's structure, and relaxing or resizing it with learned potentials"}, "values": {"mean_charges_e": {"Ti": 0.99, "Nb": -0.59, "In": -1.19}, "mean_basin_volumes_Å3": {"Ti": 12.7, "Nb": 22.4, "In": 24.7}}, "ground_state": {"method": "r²SCAN", "program": "our DFT code", "energy_above_hull_meV_per_atom": 0, "magnetic_order": "antiferromagnetic", "kind_of_order_is_decided_in_this_method": false}, "notes_on_the_results": {"notes": ["The remaining notes are on the crystal's structure and ground state.", "The magnetic order is undecided, since the lowest states are too close to rank with confidence. Only some starts reach its moments, and DFT often gives such a metal moments that the real one lacks, so this one's may not be real."]}, "run_times": {"this_property": ["Our DFT code, r²SCAN single point with Bader charges (6 atoms, 972 k-points, spin-polarised): 3.0 min on 4 vCPUs (AMD EPYC)."]}}